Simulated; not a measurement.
{"material": "C2/m CuAl(001) on Fm-3m SrSe(100)", "family": "metals on semiconductors and insulators", "design": {"substrate": "SrSe", "film": "CuAl", "fit": 1}, "method": "One abrupt interface between two stoichiometric slabs in vacuum, at 0 K, with the film strained to the substrate. Indices are on the axes of each space group's standard setting. Each crystal was relaxed beforehand in r²SCAN+rVV10 in VASP. The learned potential PET-MAD ranked its faces and endings, and with D3 chose the arrangement, and but for magnetic metals and some other magnets set the film's thinning and inner displacements and each slab's far face, which DFT holds as they are. r²SCAN+rVV10 in our DFT code (PAW, 480 eV, dipole correction) relaxed up to 6 Å on each side of the interface, and the same atoms of each slab alone, for up to three pairs of endings. The values are those of the pair with the highest work of separation less the cost of its two cuts, which is the potential's less what the bare slabs gain in DFT. Band edges are those of the unstrained bulk crystals in HSE06, plus any spin–orbit shift from r²SCAN in VASP, lined up by the atoms' potentials in each slab's middle, and followed to the interface along any field there.", "check_against_measurements": {"summary": "The barriers were compared with published measurements on 249 pairs, whatever face was measured and with a pair's two barriers related by its measured gap, and were 0.45 eV off for electrons and 0.53 for holes (root mean square), with the largest misses on wide gaps. Their differences between two substrates under one metal beat predicting none, though for electrons only narrowly without the gaps of over 5 eV, but those between two metals on one substrate didn't: they were 0.44 eV off against 0.38, though 70% of those measured at 0.2 eV or more had the right sign. The works were compared with those of 62 pairs, mostly from liquid drops on ceramics or glass and then raised by 28% (the median by which the solid metals' calculated surface energies exceed their liquids' measured surface tensions), and were 0.76 J/m² too high on average, most of all on nitrides, SiC and diamond, and their differences were worse than predicting none (1.04 against 0.54 J/m²). The dipole is unchecked. Where two metals' barriers were calculated to differ by 0.65 eV or more, the measured difference was typically a third of that, so a ranking of metals is the calculation's, and may not hold in real contacts. The 25 electron barriers that were calculated at 0.6 eV or less, with 1.5 eV or more for holes, were 0.5 eV too low on average. About a fifth of the library was added after this comparison: most of its magnets, ordered alloys and semimetals, every crystal of over 24 atoms, and those with Pr, Nd or a noble gas. Eleven electron barriers with those metals, seven of them Cr's, were then 0.77 eV off, or 0.43 without Cr on BN, which was 2.2 eV too low. Three more were stopped unfinished.", "properties": {"electron barrier": {"bar": "missed, with an error in a change of substrate of 0.63 eV, against a bar of 0.40 and 1.31 for predicting no change", "least_change_taken_as_resolved": "0.65 eV"}, "hole barrier": {"bar": "missed, with an error in a change of substrate of 0.80 eV, against a bar of 0.40 and 1.71 for predicting no change", "least_change_taken_as_resolved": "0.8 eV"}}, "failed": {"a barrier's change between two metals on one substrate": "an error of 0.44 eV, against a bar of 0.40 and 0.38 for predicting no change", "work of separation": "an error in a change of 1.04 J/m², against a bar of 0.45 and 0.54 for predicting no change"}}, "known_limit": "Against measurements of liquid metals on crystals with a gap, this method's works of separation did worse than predicting no change. They are those of ideal, clean faces, and can be many times the measured ones, above all on diamond, SiC and nitrides. Our DFT code often warns that a k-mesh, which is shifted off Γ, lacks the crystal's symmetry. For 107 bulk crystals with that warning, the HSE06 gaps were within 0.1 eV of VASP's. Its effect on the slabs is untested.", "warnings": ["Nothing tests how far the two crystals would react in time, or whether this interface could be grown. Other faces, endings or oxygen contents can give very different values."], "caution": "Some of these results are doubtful; see the notes after them.", "substrate": {"formula": "SrSe", "space_group": "Fm-3m", "lattice_lengths_A": [6.251, 6.251, 6.251], "face": "(100)", "cells_in_the_ending": 1, "outer_planes_before_relaxing": "SrSe, SrSe at 3.1 Å", "on_the_relaxed_bare_face": "each element's outermost atom lies at a depth of 0.0 Å for Se and 0.1 Å for Sr", "hse06_gap_eV": 2.94, "r2scan_rvv10_gap_without_spin_orbit_coupling_eV": 2.6, "spin_orbit_coupling_included": true, "bare_ionisation_energy_eV": 4.91, "bare_electron_affinity_eV": 1.97}, "film": {"formula": "CuAl", "space_group": "C2/m", "lattice_lengths_A": [11.932, 4.062, 6.834], "face": "(001)", "cells_in_the_ending": 1, "outer_planes_before_relaxing": "Cu₂, Al₂ at 1.4 Å, Al at 1.7 Å, Cu₂ at 3.0 Å", "on_the_relaxed_bare_face": "each element's outermost atom lies at a depth of 0.0 Å for Cu and 0.9 Å for Al", "note": "The lattice lengths are the unstrained crystal's, and the bare levels the strained film's.", "bare_work_function_eV": 4.49}, "fit": "3 cells of CuAl(001) on 4 of SrSe(100), with [130] along [011], in 78.2 Å² and 138 atoms; the film is strained by +4.8% and +2.6% in the plane and −2.6% along its normal", "values": {"electron_barrier_eV": 0.95, "hole_barrier_eV": 1.99, "work_of_separation_J_per_m2": 1.0, "shortest_distance_across_A": 2.47, "interface_dipole_eV": 1.58}, "standard_errors": {}, "definitions": {"electron_barrier_eV": "The substrate's conduction edge less the Fermi level.", "hole_barrier_eV": "The Fermi level less the substrate's valence edge.", "work_of_separation_J_per_m2": "The energy to part the interface into two relaxed slabs, with the film still strained.", "shortest_distance_across_A": "The shortest distance between an atom of the substrate and one of the film.", "interface_dipole_eV": "How far joining raises the film's levels against the substrate's, from where a common vacuum level puts them."}, "search": ["the learned potential PET-MAD, with D3's dispersion, relaxed 30 placings of 3 pairs of endings, and has a work of separation of 1.06 J/m² for this one", "SrSe ends, before relaxing and in one cell of its face, in SrSe, SrSe at 3.1 Å", "CuAl ends, before relaxing and in one cell of its face, in Cu₂, Al₂ at 1.4 Å, Al at 1.7 Å, Cu₂ at 3.0 Å"], "other_endings": ["in the same DFT with CuAl ending in Cu₂, CuAl₂ at 1.3 Å, Cu₂ at 2.7 Å, which ranks 0.18 J/m² behind: electron barrier 0.76 eV, hole barrier 2.18 eV, dipole +2.10 eV and work of separation 0.99 J/m², with a bare work function of 4.83 eV for CuAl and Cu–Se nearest across (its joined cell's furthest atom, of Al, moved 1.51 Å; less sure, for a rearranged joined cell)", "in the same DFT with CuAl ending in CuAl₂, Cu₂ at 1.3 Å, Al₂ at 2.7 Å, which ranks 0.30 J/m² behind: electron barrier 0.58 eV, hole barrier 2.36 eV, dipole +1.54 eV and work of separation 0.71 J/m², with a bare work function of 4.09 eV for CuAl and Al–Se nearest across (its joined cell's furthest atom, of Al, moved 0.67 Å)"], "bonding": "shortest distance across 2.47 Å (Cu–Se, the film's atom first); contacts within 1.17 times their covalent radii and 0.7 Å of both atoms' shortest: Cu–Se 3.8 per nm² at 2.47–2.52 Å, Al–Se 1.3 per nm² at 2.47 Å, Cu–Sr 7.7 per nm² at 3.08–3.73 Å, Al–Sr 2.6 per nm² at 3.69–3.70 Å", "structure": {"cell_A": [[8.84, 0.0, 0.0], [0.0, 8.84, 0.0], [0.0, 0.0, 46.08]], "symbols": "Sr Se Sr Se Sr Se Sr Se Sr Se Sr Se Sr Se Sr Se Sr Se Sr Se Sr Se Sr Se Sr Se Sr Se Sr Se Sr Se Sr Se Sr Se Sr Se Sr Se Sr Se Sr Se Sr Se Sr Se Al Cu Al Cu Cu Al Al Al Cu Cu Al Cu Al Cu Cu Al Al Al Cu Cu Al Cu Al Cu Cu Al Al Al Cu Cu Al Cu Al Cu Cu Al Al Al Cu Cu Al Cu Al Cu Cu Al Al Al Cu Cu Al Cu Al Cu Cu Al Al Al Cu Cu Al Cu Al Cu Cu Al Al Al Cu Cu Al Cu Al Cu Cu Al Al Al Cu Cu Al Cu Al Cu Cu Al Al Al Cu Cu", "substrate_atoms": 48, "positions_from_the_learned_potential_A": [[2.21, 2.21, 6.71], [0.0, 0.0, 6.63], [0.0, 0.0, 9.75], [2.21, 2.21, 9.77], [2.21, 2.21, 12.88], [0.0, 0.0, 12.88], [0.0, 0.0, 16.01], [2.21, 2.21, 16.01], [2.2, 2.19, 19.13], [8.83, 8.84, 19.22], [8.84, 8.82, 22.49], [2.22, 2.22, 22.22], [2.21, 6.63, 6.71], [0.0, 4.42, 6.63], [0.0, 4.43, 9.75], [2.21, 6.63, 9.77], [2.21, 6.63, 12.88], [0.0, 4.42, 12.88], [0.0, 4.42, 16.01], [2.21, 6.63, 16.01], [2.19, 6.64, 19.06], [8.83, 4.41, 19.16], [8.81, 4.37, 22.34], [2.24, 6.57, 22.05], [6.63, 2.21, 6.71], [4.42, 0.0, 6.63], [4.43, 0.0, 9.75], [6.63, 2.21, 9.77], [6.63, 2.21, 12.88], [4.42, 0.0, 12.88], [4.42, 0.0, 16.01], [6.63, 2.21, 16.01], [6.63, 2.2, 19.12], [4.42, 8.84, 19.16], [4.44, 0.01, 22.35], [6.59, 2.22, 22.26], [6.63, 6.63, 6.71], [4.42, 4.42, 6.63], [4.43, 4.43, 9.75], [6.63, 6.63, 9.77], [6.63, 6.63, 12.88], [4.42, 4.42, 12.88], [4.42, 4.42, 16.01], [6.63, 6.63, 16.01], [6.63, 6.63, 19.13], [4.41, 4.42, 19.08], [4.39, 4.43, 22.12], [6.6, 6.59, 22.23], [1.11, 1.79, 39.45], [7.49, 1.31, 39.44], [2.09, 6.7, 39.24], [0.28, 8.52, 38.37], [2.88, 0.02, 38.32], [7.38, 1.4, 37.01], [1.54, 1.36, 36.78], [1.5, 7.29, 36.55], [0.12, 2.78, 35.39], [8.69, 0.1, 35.34], [4.0, 7.74, 34.13], [1.48, 7.31, 34.08], [1.91, 0.98, 34.04], [0.16, 2.72, 32.83], [8.75, 0.06, 32.76], [1.43, 7.33, 31.57], [7.35, 1.44, 31.35], [1.48, 1.44, 31.14], [3.0, 8.72, 29.94], [2.75, 6.06, 29.87], [1.01, 7.78, 28.57], [1.44, 1.48, 28.68], [7.78, 1.01, 28.62], [3.08, 8.69, 27.45], [2.74, 6.05, 27.18], [1.44, 1.71, 26.22], [2.05, 6.73, 24.53], [7.43, 1.36, 25.84], [0.36, 8.43, 25.55], [2.69, 0.13, 24.96], [7.0, 7.69, 39.45], [4.54, 7.2, 39.44], [7.99, 3.76, 39.24], [6.17, 5.57, 38.37], [8.77, 5.92, 38.32], [4.44, 7.3, 37.01], [7.43, 7.25, 36.78], [7.39, 4.34, 36.55], [6.01, 8.67, 35.39], [5.74, 5.99, 35.34], [1.05, 4.79, 34.13], [7.38, 4.36, 34.08], [7.81, 6.88, 34.04], [6.06, 8.62, 32.83], [5.8, 5.95, 32.76], [7.33, 4.38, 31.57], [4.4, 7.34, 31.35], [7.37, 7.34, 31.14], [0.06, 5.77, 29.94], [8.64, 3.11, 29.87], [6.88, 4.83, 28.65], [7.31, 7.35, 28.68], [4.78, 6.92, 28.53], [0.1, 5.71, 27.44], [8.64, 3.09, 27.42], [7.08, 7.36, 26.23], [7.37, 4.3, 25.8], [4.43, 7.38, 25.69], [6.04, 5.86, 24.53], [8.65, 6.11, 24.95], [4.06, 4.74, 39.45], [1.6, 4.26, 39.44], [5.04, 0.81, 39.24], [3.23, 2.62, 38.37], [5.83, 2.97, 38.32], [1.49, 4.35, 37.01], [4.48, 4.31, 36.78], [4.44, 1.4, 36.55], [3.07, 5.72, 35.39], [2.8, 3.05, 35.34], [6.94, 1.84, 34.13], [4.43, 1.41, 34.08], [4.86, 3.93, 34.04], [3.11, 5.67, 32.83], [2.85, 3.01, 32.76], [4.38, 1.44, 31.57], [1.45, 4.39, 31.35], [4.42, 4.39, 31.14], [5.95, 2.82, 29.94], [5.69, 0.16, 29.87], [3.95, 1.91, 28.64], [4.38, 4.41, 28.53], [1.87, 4.02, 28.53], [6.0, 2.78, 27.34], [5.7, 0.15, 27.43], [4.3, 4.48, 25.88], [4.49, 1.41, 25.79], [1.4, 4.37, 25.69], [2.93, 2.75, 24.53], [5.79, 3.0, 24.53]], "relaxed_positions_A": [[2.21, 2.21, 6.71], [0.0, 0.0, 6.63], [0.0, 0.0, 9.75], [2.21, 2.21, 9.77], [2.21, 2.21, 12.88], [0.0, 0.0, 12.88], [0.0, 0.0, 16.01], [2.21, 2.21, 16.01], [2.19, 2.2, 19.13], [8.83, 8.84, 19.2], [8.82, 8.84, 22.46], [2.21, 2.23, 22.25], [2.21, 6.63, 6.71], [0.0, 4.42, 6.63], [0.0, 4.43, 9.75], [2.21, 6.63, 9.77], [2.21, 6.63, 12.88], [0.0, 4.42, 12.88], [0.0, 4.42, 16.01], [2.21, 6.63, 16.01], [2.19, 6.64, 19.05], [8.83, 4.42, 19.15], [8.79, 4.37, 22.33], [2.23, 6.59, 22.05], [6.63, 2.21, 6.71], [4.42, 0.0, 6.63], [4.43, 0.0, 9.75], [6.63, 2.21, 9.77], [6.63, 2.21, 12.88], [4.42, 0.0, 12.88], [4.42, 0.0, 16.01], [6.63, 2.21, 16.01], [6.62, 2.2, 19.12], [4.41, 8.84, 19.15], [4.45, 0.02, 22.34], [6.59, 2.23, 22.21], [6.63, 6.63, 6.71], [4.42, 4.42, 6.63], [4.43, 4.43, 9.75], [6.63, 6.63, 9.77], [6.63, 6.63, 12.88], [4.42, 4.42, 12.88], [4.42, 4.42, 16.01], [6.63, 6.63, 16.01], [6.63, 6.63, 19.14], [4.41, 4.42, 19.07], [4.39, 4.43, 22.1], [6.59, 6.61, 22.25], [1.1, 1.82, 39.52], [7.48, 1.33, 39.51], [2.08, 6.73, 39.31], [0.27, 8.54, 38.44], [2.87, 0.05, 38.39], [7.37, 1.43, 37.08], [1.52, 1.38, 36.85], [1.48, 7.31, 36.62], [0.11, 2.8, 35.46], [8.68, 0.12, 35.41], [3.98, 7.76, 34.2], [1.47, 7.33, 34.15], [1.9, 1.01, 34.11], [0.15, 2.75, 32.9], [8.73, 0.08, 32.83], [1.42, 7.35, 31.63], [7.33, 1.47, 31.42], [1.46, 1.46, 31.21], [2.99, 8.74, 30.01], [2.73, 6.08, 29.94], [1.01, 7.78, 28.58], [1.44, 1.5, 28.73], [7.78, 1.02, 28.67], [3.09, 8.69, 27.48], [2.73, 6.07, 27.25], [1.41, 1.68, 26.23], [2.08, 6.72, 24.51], [7.43, 1.37, 25.82], [0.38, 8.42, 25.49], [2.72, 0.12, 24.98], [6.99, 7.71, 39.52], [4.53, 7.23, 39.51], [7.98, 3.78, 39.31], [6.16, 5.59, 38.44], [8.76, 5.94, 38.39], [4.42, 7.32, 37.08], [7.42, 7.28, 36.85], [7.38, 4.37, 36.62], [6.0, 8.69, 35.46], [5.73, 6.01, 35.41], [1.04, 4.81, 34.2], [7.37, 4.38, 34.15], [7.8, 6.9, 34.11], [6.04, 8.64, 32.9], [5.79, 5.98, 32.83], [7.31, 4.41, 31.63], [4.39, 7.36, 31.42], [7.36, 7.36, 31.21], [0.04, 5.79, 30.01], [8.63, 3.13, 29.94], [6.89, 4.84, 28.66], [7.3, 7.35, 28.74], [4.77, 6.93, 28.61], [0.11, 5.71, 27.48], [8.65, 3.08, 27.47], [7.12, 7.39, 26.23], [7.4, 4.26, 25.8], [4.44, 7.37, 25.72], [6.07, 5.84, 24.54], [8.68, 6.08, 24.98], [4.04, 4.76, 39.52], [1.58, 4.28, 39.51], [5.03, 0.83, 39.31], [3.21, 2.65, 38.44], [5.81, 2.99, 38.39], [1.48, 4.37, 37.08], [4.47, 4.33, 36.85], [4.43, 1.42, 36.62], [3.05, 5.75, 35.46], [2.79, 3.07, 35.41], [6.93, 1.87, 34.2], [4.42, 1.43, 34.15], [4.85, 3.95, 34.11], [3.1, 5.69, 32.9], [2.84, 3.03, 32.83], [4.37, 1.46, 31.63], [1.44, 4.41, 31.42], [4.41, 4.41, 31.21], [5.94, 2.85, 30.01], [5.68, 0.19, 29.94], [3.96, 1.91, 28.66], [4.37, 4.42, 28.57], [1.87, 4.03, 28.61], [6.02, 2.78, 27.41], [5.72, 0.15, 27.47], [4.32, 4.48, 25.85], [4.54, 1.4, 25.8], [1.44, 4.36, 25.72], [2.96, 2.73, 24.54], [5.82, 2.98, 24.5]], "largest_force_eV_per_A": 0.018}, "notes_on_the_results": {"warnings": ["The joined cell has rearranged, moving an atom of Al in CuAl by 1.7 Å, and another search could end elsewhere."]}, "run_times": ["structure search with the learned potential PET-MAD and D3 (138 atoms): 180 s on 16 vCPUs (Intel Xeon).", "r²SCAN+rVV10 potentials and edges of a bulk crystal in our DFT code (2 atoms): 7 s on 16 vCPUs (Intel Xeon).", "HSE06 band edges of a bulk crystal in our DFT code (2 atoms): 6 s on 16 vCPUs (AMD EPYC).", "r²SCAN+rVV10 relaxation of a slab in our DFT code, 7 runs (48 to 138 atoms): 27 to 493 s each on 16 vCPUs (AMD EPYC, Intel Xeon).", "r²SCAN+rVV10 single point of a slab in our DFT code, 7 runs (48 to 138 atoms): 48 to 442 s each on 16 vCPUs (AMD EPYC)."]}